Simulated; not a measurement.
{"series": "Selective deposition: Ru(acac)₃ [tris(acetylacetonato)ruthenium] on a layer of SiMe₂(NMe₂)₂ [bis(dimethylamino)dimethylsilane] on each surface", "what_changes": "the surface", "about": "These values are gathered from the members' own records, and the series may have further members that aren't given here. A pair of members is compared in the methods that have both. The methods disagree on it if two put it in opposite orders, each by more than any stated margin, and it's otherwise too close to tell if one is within that margin. Signs are counted likewise. A percentage is null where the mean size is within the margin. Agreement between methods doesn't show that they're right.", "quantities": [{"quantity": "the whole precursor's adsorption energy on the full layer, in eV", "methods_and_checks": ["Plane-wave PAW DFT on slabs in the DFT code. Learned potentials proposed the structures, r²SCAN+rVV10 converged them, and any other method is a single point on those. Energies have no zero-point terms. Each member has the fastest of its searched reactions, by transition-state theory at 250 °C and 10 Pa, so the sort can change along the series. A product can fall back until its by-product leaves, or until a further step uses it up, which is assumed to take a second. An H atom that splits off an arriving molecule on a metal is assumed not to return. The layer is one packing in a small periodic cell, on an ideal slab, and a missing molecule repeats in every cell. A real layer has a range of gaps, and boundaries and dirt, and can spread aside to make room. A co-reactant can also change it, as by hydrolysing a silane's remaining ligands. So these numbers don't say whether a real film grows. No barrier in a layer has been checked against a measurement. Forty cases on layers were searched again, from another seed and with twice the effort. In r²SCAN+rVV10, 76 bound states moved by 0.06 eV on average (5% of the binding), and three were lower by 0.2 to 0.9 eV. 126 reactions' tops moved by 0.15 eV (13% of their mean distance from the gas's level): 12 were lower by 0.2 to 1.3 eV, and 14 higher by 0.2 to 1.0. So the fastest rate at 250 °C moved over a hundredfold on 17 of 75 faces. Both searches share their potentials and their rules for sites, and can miss the same path. These are calculated steps on ideal slabs, and no forecast of whether or where a film grows, even where the methods agree. A rule that we built on such steps called 22 of 50 published cases of selective deposition rightly (44%), where always saying “no selectivity” gets 25."], "members": [{"member": "amorphous SiO₂ with 4.1 OH per nm²", "r²SCAN+rVV10": -0.9, "rev-vdW-DF2": -0.82, "optB88-vdW": -1.21, "HSE06-D3(BJ)": -0.94}, {"member": "bare Ru(0001)", "r²SCAN+rVV10": -1.09, "rev-vdW-DF2": -0.95, "optB88-vdW": -1.43}]}, {"quantity": "the energy of the fastest reaction's top on the full layer, from the reactants, in eV", "methods_and_checks": ["Plane-wave PAW DFT on slabs in the DFT code. Learned potentials proposed the structures, r²SCAN+rVV10 converged them, and any other method is a single point on those. Energies have no zero-point terms. Each member has the fastest of its searched reactions, by transition-state theory at 250 °C and 10 Pa, so the sort can change along the series. A product can fall back until its by-product leaves, or until a further step uses it up, which is assumed to take a second. An H atom that splits off an arriving molecule on a metal is assumed not to return. The layer is one packing in a small periodic cell, on an ideal slab, and a missing molecule repeats in every cell. A real layer has a range of gaps, and boundaries and dirt, and can spread aside to make room. A co-reactant can also change it, as by hydrolysing a silane's remaining ligands. So these numbers don't say whether a real film grows. No barrier in a layer has been checked against a measurement. Forty cases on layers were searched again, from another seed and with twice the effort. In r²SCAN+rVV10, 76 bound states moved by 0.06 eV on average (5% of the binding), and three were lower by 0.2 to 0.9 eV. 126 reactions' tops moved by 0.15 eV (13% of their mean distance from the gas's level): 12 were lower by 0.2 to 1.3 eV, and 14 higher by 0.2 to 1.0. So the fastest rate at 250 °C moved over a hundredfold on 17 of 75 faces. Both searches share their potentials and their rules for sites, and can miss the same path. These are calculated steps on ideal slabs, and no forecast of whether or where a film grows, even where the methods agree. A rule that we built on such steps called 22 of 50 published cases of selective deposition rightly (44%), where always saying “no selectivity” gets 25."], "members": [{"member": "amorphous SiO₂ with 4.1 OH per nm²", "note": "O–H* + Ru(acac)₃ → O–Ru(acac)₂* + Hacac.", "r²SCAN+rVV10": 2.24, "rev-vdW-DF2": 2.57, "optB88-vdW": 1.88, "HSE06-D3(BJ)": 2.41}, {"member": "bare Ru(0001)", "note": "Ru(acac)₃ → C₁₅H₂₀O₆Ru* + H*, by C–H scission.", "r²SCAN+rVV10": -0.23, "rev-vdW-DF2": -0.04, "optB88-vdW": -0.46}]}, {"quantity": "the whole precursor's adsorption energy on the layer with one molecule missing, in eV", "methods_and_checks": ["Plane-wave PAW DFT on slabs in the DFT code. Learned potentials proposed the structures, r²SCAN+rVV10 converged them, and any other method is a single point on those. Energies have no zero-point terms. Each member has the fastest of its searched reactions, by transition-state theory at 250 °C and 10 Pa, so the sort can change along the series. A product can fall back until its by-product leaves, or until a further step uses it up, which is assumed to take a second. An H atom that splits off an arriving molecule on a metal is assumed not to return. The layer is one packing in a small periodic cell, on an ideal slab, and a missing molecule repeats in every cell. A real layer has a range of gaps, and boundaries and dirt, and can spread aside to make room. A co-reactant can also change it, as by hydrolysing a silane's remaining ligands. So these numbers don't say whether a real film grows. No barrier in a layer has been checked against a measurement. Forty cases on layers were searched again, from another seed and with twice the effort. In r²SCAN+rVV10, 76 bound states moved by 0.06 eV on average (5% of the binding), and three were lower by 0.2 to 0.9 eV. 126 reactions' tops moved by 0.15 eV (13% of their mean distance from the gas's level): 12 were lower by 0.2 to 1.3 eV, and 14 higher by 0.2 to 1.0. So the fastest rate at 250 °C moved over a hundredfold on 17 of 75 faces. Both searches share their potentials and their rules for sites, and can miss the same path. These are calculated steps on ideal slabs, and no forecast of whether or where a film grows, even where the methods agree. A rule that we built on such steps called 22 of 50 published cases of selective deposition rightly (44%), where always saying “no selectivity” gets 25."], "members": [{"member": "amorphous SiO₂ with 4.1 OH per nm²", "r²SCAN+rVV10": -1.21, "rev-vdW-DF2": -1.09, "optB88-vdW": -1.71, "HSE06-D3(BJ)": -1.33}, {"member": "bare Ru(0001)", "note": "It binds more strongly beyond a barrier to its entry.", "r²SCAN+rVV10": -1.33, "rev-vdW-DF2": -1.19, "optB88-vdW": -1.56}], "agreement": {"margin": 0.1, "all methods": {"on_each_member's_sign": {"agree": 2, "disagree": 0}, "on_each_pair's_order": {"agree": 0, "disagree": 1}}, "rev-vdW-DF2 against r²SCAN+rVV10": {"on_each_member's_sign": {"agree": 2, "disagree": 0}, "on_each_pair's_order": {"agree": 0, "disagree": 0, "too_close_to_tell": 1}, "mean_difference": 0.13, "mean_absolute_difference_as_percent_of_the_mean_size": 10.2, "mean_absolute_difference_in_changes_between_members_as_percent_of_their_mean_size": 16.7}, "optB88-vdW against r²SCAN+rVV10": {"on_each_member's_sign": {"agree": 2, "disagree": 0}, "on_each_pair's_order": {"agree": 0, "disagree": 1}, "mean_difference": -0.365, "mean_absolute_difference_as_percent_of_the_mean_size": 28.7, "mean_absolute_difference_in_changes_between_members_as_percent_of_their_mean_size": 225.0}}}, {"quantity": "the energy of the fastest reaction's top on the layer with one molecule missing, from the reactants, in eV", "methods_and_checks": ["Plane-wave PAW DFT on slabs in the DFT code. Learned potentials proposed the structures, r²SCAN+rVV10 converged them, and any other method is a single point on those. Energies have no zero-point terms. Each member has the fastest of its searched reactions, by transition-state theory at 250 °C and 10 Pa, so the sort can change along the series. A product can fall back until its by-product leaves, or until a further step uses it up, which is assumed to take a second. An H atom that splits off an arriving molecule on a metal is assumed not to return. The layer is one packing in a small periodic cell, on an ideal slab, and a missing molecule repeats in every cell. A real layer has a range of gaps, and boundaries and dirt, and can spread aside to make room. A co-reactant can also change it, as by hydrolysing a silane's remaining ligands. So these numbers don't say whether a real film grows. No barrier in a layer has been checked against a measurement. Forty cases on layers were searched again, from another seed and with twice the effort. In r²SCAN+rVV10, 76 bound states moved by 0.06 eV on average (5% of the binding), and three were lower by 0.2 to 0.9 eV. 126 reactions' tops moved by 0.15 eV (13% of their mean distance from the gas's level): 12 were lower by 0.2 to 1.3 eV, and 14 higher by 0.2 to 1.0. So the fastest rate at 250 °C moved over a hundredfold on 17 of 75 faces. Both searches share their potentials and their rules for sites, and can miss the same path. These are calculated steps on ideal slabs, and no forecast of whether or where a film grows, even where the methods agree. A rule that we built on such steps called 22 of 50 published cases of selective deposition rightly (44%), where always saying “no selectivity” gets 25."], "members": [{"member": "amorphous SiO₂ with 4.1 OH per nm²", "note": "O–H* + Ru(acac)₃ → O–Ru(acac)₂* + Hacac.", "r²SCAN+rVV10": 0.12, "rev-vdW-DF2": 0.26, "optB88-vdW": -0.43, "HSE06-D3(BJ)": 0.0}, {"member": "bare Ru(0001)", "note": "Ru(acac)₃ → C₁₅H₂₀O₆Ru* + H*, by C–H scission. Its top is a constrained structure, and no saddle.", "r²SCAN+rVV10": -0.54, "rev-vdW-DF2": -0.21, "optB88-vdW": -0.6}], "agreement": {"margin": 0.1, "all methods": {"on_each_member's_sign": {"agree": 1, "disagree": 1}, "on_each_pair's_order": {"agree": 1, "disagree": 0}}, "rev-vdW-DF2 against r²SCAN+rVV10": {"on_each_member's_sign": {"agree": 2, "disagree": 0}, "on_each_pair's_order": {"agree": 1, "disagree": 0}, "mean_difference": 0.235, "mean_absolute_difference_as_percent_of_the_mean_size": 71.2, "mean_absolute_difference_in_changes_between_members_as_percent_of_their_mean_size": 28.8}, "optB88-vdW against r²SCAN+rVV10": {"on_each_member's_sign": {"agree": 1, "disagree": 1}, "on_each_pair's_order": {"agree": 1, "disagree": 0}, "mean_difference": -0.305, "mean_absolute_difference_as_percent_of_the_mean_size": 92.4, "mean_absolute_difference_in_changes_between_members_as_percent_of_their_mean_size": 74.2}}}]}